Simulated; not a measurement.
{"material": "I-42d CaGeN₂(110) on P-6m2 InSe(0001)", "family": "junctions of semiconductors and insulators", "design": {"substrate": "InSe P-6m2", "film": "CaGeN2", "fit": 1}, "method": "One abrupt interface between two stoichiometric slabs in vacuum, at 0 K, with the film strained to the substrate. Indices are on the axes of each space group's standard setting. Each crystal was relaxed beforehand in r²SCAN+rVV10 in VASP. The learned potential PET-MAD ranked its faces and endings, and with D3 chose the arrangement, and but for magnetic metals and some other magnets set the film's thinning and inner displacements and each slab's far face, which DFT holds as they are. r²SCAN+rVV10 in our DFT code (PAW, 480 eV, dipole correction) relaxed up to 6 Å on each side of the interface, and the same atoms of each slab alone, for up to three pairs of endings. The values are those of the pair with the highest work of separation less the cost of its two cuts, which is the potential's less what the bare slabs gain in DFT. Band edges are those of the unstrained bulk crystals in HSE06, plus any spin–orbit shift from r²SCAN in VASP, lined up by the atoms' potentials in each slab's middle, and followed to the interface along any field there.", "check_against_measurements": {"summary": "The valence offsets were compared with published measurements on 103 pairs, whatever face was measured, and the conduction offsets on 40, many of them derived from measured gaps. They were 0.91 and 0.93 eV off (root mean square). Half of the valence offsets were within 0.38 eV, but 19 missed by over 1 eV, and the worst by 3.9 eV. Sorted afterwards, those with a face that is said to be made neutral by a partly filled plane, or with a warning of a field, did no better than predicting no change, and those with a gap of over 6 eV were about 1.2 eV off. The work and the dipole are unchecked. About a fifth of the library was added after this comparison: most of its magnets, ordered alloys and semimetals, every crystal of over 24 atoms, and those with Pr, Nd or a noble gas.", "properties": {"valence offset": {"bar": "missed, with a mean error in a change of 0.92 eV, against a bar of 0.35 and 1.76 for predicting no change", "least_change_taken_as_resolved": "0.95 eV"}, "conduction offset": {"bar": "missed, with a mean error in a change of 0.70 eV, against a bar of 0.35 and 1.42 for predicting no change", "least_change_taken_as_resolved": "0.95 eV"}}}, "warnings": ["Nothing tests how far the two crystals would react in time, or whether this interface could be grown. Other faces, endings or oxygen contents can give very different values."], "substrate": {"formula": "InSe", "space_group": "P-6m2", "lattice_lengths_A": [4.026, 4.026, 16.891], "face": "(0001)", "cells_in_the_ending": 1, "outer_planes_before_relaxing": "Se, In at 1.3 Å", "on_the_relaxed_bare_face": "each element's outermost atom lies at a depth of 0.0 Å for Se and 1.3 Å for In", "hse06_gap_eV": 1.1, "r2scan_rvv10_gap_without_spin_orbit_coupling_eV": 0.79, "spin_orbit_coupling_included": true, "bare_ionisation_energy_eV": 5.66, "bare_electron_affinity_eV": 4.56}, "film": {"formula": "CaGeN2", "space_group": "I-42d", "lattice_lengths_A": [5.435, 5.435, 7.067], "face": "(110)", "cells_in_the_ending": 1, "outer_planes_before_relaxing": "N, CaGe at 0.3 Å, N at 0.6 Å, N at 1.9 Å", "on_the_relaxed_bare_face": "each element's outermost atom lies at a depth of 0.0 Å for N, 0.1 Å for Ca and 0.6 Å for Ge", "note": "The lattice lengths are the unstrained crystal's, and the bare levels the strained film's.", "hse06_gap_eV": 4.01, "r2scan_rvv10_gap_without_spin_orbit_coupling_eV": 3.28, "spin_orbit_coupling_included": true, "bare_ionisation_energy_eV": 5.11, "bare_electron_affinity_eV": 1.1}, "fit": "2 cells of CaGeN₂(110) on 4 of InSe(0001), with [001] along [1-100], in 56.1 Å² and 144 atoms; the film is strained by +4.8% and −1.3% in the plane and −2.8% along its normal", "values": {"valence_offset_eV": 0.28, "conduction_offset_eV": 3.18, "work_of_separation_J_per_m2": 0.36, "shortest_distance_across_A": 3.06, "interface_dipole_eV": -0.27, "alignment": "staggered (type II), with the lower conduction edge in InSe and the higher valence edge in CaGeN₂"}, "standard_errors": {}, "definitions": {"valence_offset_eV": "The film's valence edge less the substrate's.", "conduction_offset_eV": "The film's conduction edge less the substrate's.", "work_of_separation_J_per_m2": "The energy to part the interface into two relaxed slabs, with the film still strained.", "shortest_distance_across_A": "The shortest distance between an atom of the substrate and one of the film.", "interface_dipole_eV": "How far joining raises the film's levels against the substrate's, from where a common vacuum level puts them."}, "search": ["the learned potential PET-MAD, with D3's dispersion, relaxed 32 placings, and has a work of separation of 0.45 J/m² for this one", "InSe ends, before relaxing and in one cell of its face, in Se, In at 1.3 Å", "CaGeN₂ ends, before relaxing and in one cell of its face, in N, CaGe at 0.3 Å, N at 0.6 Å, N at 1.9 Å"], "other_endings": [], "bonding": "shortest distance across 3.06 Å (Ca–Se, the film's atom first); contacts within 1.17 times their covalent radii and 0.7 Å of both atoms' shortest: Ca–Se 3.6 per nm² at 3.06–3.24 Å", "structure": {"cell_A": [[0.0, 6.973, 0.0], [-8.052, 0.0, 0.0], [0.0, 0.0, 64.0]], "symbols": "Se In In Se Se In In Se Se In In Se Se In In Se Se In In Se Se In In Se Se In In Se Se In In Se Se In In Se Se In In Se Se In In Se Se In In Se Se In In Se Se In In Se Se In In Se Se In In Se N Ca Ge N N Ca Ge N N Ca Ge N N Ca Ge N N Ca Ge N N Ca Ge N N Ca Ge N N Ca Ge N N Ca Ge N N Ca Ge N N Ca Ge N N Ca Ge N N Ca Ge N N Ca Ge N N Ca Ge N N Ca Ge N N Ca Ge N N Ca Ge N N Ca Ge N N Ca Ge N", "substrate_atoms": 64, "positions_from_the_learned_potential_A": [[-4.02, 0.01, 6.57], [-4.02, 2.33, 7.84], [-4.03, 2.32, 10.63], [-4.03, 0.0, 11.9], [-2.01, 1.16, 15.02], [-4.03, 0.0, 16.29], [-4.03, 0.0, 19.08], [-2.01, 1.16, 20.35], [-4.03, 0.0, 23.47], [-4.03, 2.32, 24.74], [-4.03, 2.32, 27.52], [-4.03, 0.0, 28.79], [-2.01, 1.16, 31.91], [-4.02, 6.97, 33.16], [-3.96, 6.91, 35.95], [-1.99, 1.08, 37.33], [-6.03, 3.49, 6.57], [-6.03, 5.82, 7.84], [-6.04, 5.81, 10.63], [-6.04, 3.49, 11.9], [-4.03, 4.65, 15.02], [-6.04, 3.49, 16.29], [-6.04, 3.49, 19.08], [-4.03, 4.65, 20.35], [-6.04, 3.49, 23.47], [-6.04, 5.81, 24.74], [-6.04, 5.81, 27.52], [-6.04, 3.49, 28.79], [-4.03, 4.65, 31.91], [-6.04, 3.5, 33.14], [-6.02, 3.53, 35.92], [-4.06, 4.63, 37.31], [-8.05, 0.01, 6.57], [-8.05, 2.33, 7.84], [0.0, 2.32, 10.63], [0.0, 0.0, 11.9], [-6.04, 1.16, 15.02], [0.0, 0.0, 16.29], [0.0, 0.0, 19.08], [-6.04, 1.16, 20.35], [0.0, 0.0, 23.47], [0.0, 2.32, 24.74], [0.0, 2.32, 27.52], [0.0, 0.0, 28.79], [-6.04, 1.16, 31.91], [-0.0, 6.97, 33.17], [-0.02, 6.93, 35.97], [-6.0, 1.18, 37.12], [-2.01, 3.49, 6.57], [-2.01, 5.82, 7.84], [-2.01, 5.81, 10.63], [-2.01, 3.49, 11.9], [0.0, 4.65, 15.02], [-2.01, 3.49, 16.29], [-2.01, 3.49, 19.08], [0.0, 4.65, 20.35], [-2.01, 3.49, 23.47], [-2.01, 5.81, 24.74], [-2.01, 5.81, 27.52], [-2.01, 3.49, 28.79], [0.0, 4.65, 31.91], [-2.02, 3.48, 33.2], [-2.05, 3.42, 36.03], [-0.02, 4.6, 37.26], [-0.69, 4.92, 57.43], [-7.53, 0.02, 57.29], [-3.42, 0.46, 56.79], [-1.63, 0.84, 56.69], [-7.76, 2.74, 55.46], [-1.43, 5.59, 55.25], [-1.36, 1.92, 55.18], [-3.04, 2.73, 54.95], [-1.03, 0.97, 53.62], [-3.39, 0.37, 53.31], [-7.4, 0.19, 53.35], [-1.69, 4.45, 53.05], [-3.7, 2.72, 51.78], [-1.36, 2.06, 51.49], [-1.36, 5.42, 51.49], [-7.07, 2.71, 51.19], [-1.03, 4.46, 49.91], [-7.4, 0.31, 49.62], [-3.37, 0.19, 49.62], [-1.69, 0.97, 49.32], [-7.73, 2.72, 48.04], [-1.36, 5.54, 47.75], [-1.36, 1.93, 47.75], [-3.04, 2.71, 47.45], [-1.03, 0.97, 46.17], [-3.37, 0.31, 45.88], [-7.4, 0.19, 45.88], [-1.69, 4.46, 45.59], [-3.7, 2.7, 44.32], [-1.38, 2.11, 44.05], [-1.36, 5.42, 44.01], [-7.07, 2.71, 43.76], [-1.01, 4.47, 42.42], [-7.49, 0.36, 42.12], [-3.38, 0.17, 42.18], [-1.74, 0.99, 41.91], [-7.66, 2.54, 40.71], [-1.49, 5.3, 39.99], [-1.41, 2.21, 40.59], [-2.68, 3.21, 39.96], [-4.72, 1.43, 57.43], [-3.5, 3.51, 57.29], [-7.45, 3.94, 56.79], [-5.66, 4.33, 56.69], [-3.74, 6.22, 55.46], [-5.46, 2.11, 55.25], [-5.38, 5.4, 55.18], [-7.06, 6.21, 54.95], [-5.06, 4.45, 53.62], [-7.41, 3.85, 53.31], [-3.37, 3.68, 53.35], [-5.71, 0.96, 53.05], [-7.73, 6.2, 51.78], [-5.39, 5.54, 51.49], [-5.39, 1.93, 51.49], [-3.04, 6.2, 51.19], [-5.06, 0.97, 49.91], [-3.37, 3.8, 49.62], [-7.4, 3.68, 49.62], [-5.72, 4.46, 49.32], [-3.7, 6.2, 48.04], [-5.39, 2.06, 47.75], [-5.39, 5.42, 47.75], [-7.07, 6.2, 47.45], [-5.06, 4.46, 46.17], [-7.4, 3.8, 45.88], [-3.37, 3.68, 45.88], [-5.72, 0.97, 45.59], [-7.72, 6.18, 44.33], [-5.4, 5.59, 44.04], [-5.39, 1.93, 44.01], [-3.04, 6.19, 43.75], [-5.06, 0.96, 42.44], [-3.42, 3.87, 42.1], [-7.39, 3.65, 42.18], [-5.73, 4.44, 41.91], [-3.66, 6.07, 40.68], [-5.54, 1.75, 40.04], [-5.45, 5.67, 40.59], [-6.78, 6.61, 39.99]], "relaxed_positions_A": [[-4.02, 0.01, 6.57], [-4.02, 2.33, 7.84], [-4.03, 2.32, 10.63], [-4.03, 0.0, 11.9], [-2.01, 1.16, 15.02], [-4.03, 0.0, 16.29], [-4.03, 0.0, 19.08], [-2.01, 1.16, 20.35], [-4.03, 0.0, 23.47], [-4.03, 2.32, 24.74], [-4.03, 2.32, 27.52], [-4.03, 0.0, 28.79], [-2.01, 1.16, 31.91], [-4.02, 6.97, 33.17], [-3.99, 6.91, 35.95], [-2.01, 1.09, 37.29], [-6.03, 3.49, 6.57], [-6.03, 5.82, 7.84], [-6.04, 5.81, 10.63], [-6.04, 3.49, 11.9], [-4.03, 4.65, 15.02], [-6.04, 3.49, 16.29], [-6.04, 3.49, 19.08], [-4.03, 4.65, 20.35], [-6.04, 3.49, 23.47], [-6.04, 5.81, 24.74], [-6.04, 5.81, 27.52], [-6.04, 3.49, 28.79], [-4.03, 4.65, 31.91], [-6.04, 3.5, 33.15], [-6.01, 3.52, 35.92], [-4.05, 4.63, 37.29], [-8.05, 0.01, 6.57], [-8.05, 2.33, 7.84], [0.0, 2.32, 10.63], [0.0, 0.0, 11.9], [-6.04, 1.16, 15.02], [0.0, 0.0, 16.29], [0.0, 0.0, 19.08], [-6.04, 1.16, 20.35], [0.0, 0.0, 23.47], [0.0, 2.32, 24.74], [0.0, 2.32, 27.52], [0.0, 0.0, 28.79], [-6.04, 1.16, 31.91], [0.0, 6.97, 33.18], [-0.04, 6.94, 35.97], [-6.02, 1.18, 37.12], [-2.01, 3.49, 6.57], [-2.01, 5.82, 7.84], [-2.01, 5.81, 10.63], [-2.01, 3.49, 11.9], [0.0, 4.65, 15.02], [-2.01, 3.49, 16.29], [-2.01, 3.49, 19.08], [0.0, 4.65, 20.35], [-2.01, 3.49, 23.47], [-2.01, 5.81, 24.74], [-2.01, 5.81, 27.52], [-2.01, 3.49, 28.79], [0.0, 4.65, 31.91], [-2.02, 3.48, 33.21], [-2.04, 3.44, 36.03], [-0.01, 4.62, 37.24], [-0.69, 4.91, 57.42], [-7.52, 0.02, 57.28], [-3.42, 0.45, 56.78], [-1.63, 0.84, 56.68], [-7.76, 2.73, 55.45], [-1.43, 5.59, 55.24], [-1.35, 1.91, 55.17], [-3.03, 2.72, 54.94], [-1.03, 0.96, 53.61], [-3.39, 0.36, 53.3], [-7.4, 0.19, 53.34], [-1.69, 4.44, 53.04], [-3.7, 2.71, 51.77], [-1.36, 2.05, 51.48], [-1.36, 5.41, 51.48], [-7.07, 2.71, 51.18], [-1.03, 4.45, 49.9], [-7.4, 0.31, 49.61], [-3.37, 0.18, 49.61], [-1.69, 0.97, 49.32], [-7.73, 2.71, 48.03], [-1.36, 5.54, 47.74], [-1.36, 1.93, 47.74], [-3.04, 2.71, 47.44], [-1.03, 0.96, 46.16], [-3.37, 0.31, 45.87], [-7.4, 0.18, 45.87], [-1.69, 4.46, 45.58], [-3.7, 2.7, 44.3], [-1.38, 2.11, 44.05], [-1.35, 5.42, 44.0], [-7.08, 2.71, 43.75], [-1.01, 4.47, 42.4], [-7.48, 0.37, 42.12], [-3.38, 0.17, 42.17], [-1.74, 1.01, 41.89], [-7.65, 2.56, 40.69], [-1.45, 5.31, 40.05], [-1.4, 2.23, 40.58], [-2.68, 3.21, 39.92], [-4.72, 1.42, 57.42], [-3.5, 3.5, 57.28], [-7.45, 3.94, 56.78], [-5.66, 4.33, 56.68], [-3.74, 6.22, 55.45], [-5.46, 2.1, 55.24], [-5.38, 5.4, 55.17], [-7.06, 6.21, 54.94], [-5.06, 4.45, 53.61], [-7.41, 3.85, 53.3], [-3.37, 3.67, 53.34], [-5.71, 0.95, 53.04], [-7.73, 6.2, 51.77], [-5.38, 5.54, 51.48], [-5.39, 1.93, 51.48], [-3.04, 6.2, 51.18], [-5.06, 0.96, 49.9], [-3.37, 3.8, 49.61], [-7.4, 3.67, 49.61], [-5.71, 4.46, 49.32], [-3.7, 6.2, 48.03], [-5.38, 2.05, 47.74], [-5.39, 5.41, 47.74], [-7.07, 6.2, 47.44], [-5.06, 4.45, 46.16], [-7.4, 3.8, 45.87], [-3.37, 3.67, 45.87], [-5.71, 0.97, 45.58], [-7.72, 6.18, 44.31], [-5.4, 5.59, 44.05], [-5.38, 1.93, 44.0], [-3.04, 6.19, 43.73], [-5.06, 0.97, 42.42], [-3.42, 3.87, 42.09], [-7.38, 3.65, 42.17], [-5.73, 4.46, 41.91], [-3.66, 6.09, 40.65], [-5.52, 1.74, 40.08], [-5.45, 5.67, 40.58], [-6.8, 6.6, 39.97]], "largest_force_eV_per_A": 0.046}, "run_times": ["structure search with the learned potential PET-MAD and D3 (144 atoms): 232 s on 16 vCPUs (AMD EPYC).", "r²SCAN+rVV10 potentials and edges of a bulk crystal in our DFT code, 2 runs (8 atoms): 5 to 7 s each on 16 vCPUs (AMD EPYC).", "HSE06 band edges of a bulk crystal in our DFT code, 2 runs (8 atoms): 9 to 10 s each on 16 vCPUs (AMD EPYC, Intel Xeon).", "r²SCAN+rVV10 relaxation of a slab in our DFT code, 3 runs (64 to 144 atoms): 31 to 428 s each on 16 vCPUs (AMD EPYC).", "r²SCAN+rVV10 single point of a slab in our DFT code, 3 runs (64 to 144 atoms): 43 to 396 s each on 16 vCPUs (AMD EPYC)."]}